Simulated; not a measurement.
{"material": "Pna2₁ BiInO₃(110) on Fm-3m MgS(100)", "family": "junctions of semiconductors and insulators", "design": {"substrate": "MgS", "film": "BiInO3", "fit": 1}, "method": "One abrupt interface between two stoichiometric slabs in vacuum, at 0 K, with the film strained to the substrate. Indices are on the axes of each space group's standard setting. Each crystal was relaxed beforehand in r²SCAN+rVV10 in VASP. The learned potential PET-MAD ranked its faces and endings, and with D3 chose the arrangement, and but for magnetic metals and some other magnets set the film's thinning and inner displacements and each slab's far face, which DFT holds as they are. r²SCAN+rVV10 in our DFT code (PAW, 480 eV, dipole correction) relaxed up to 6 Å on each side of the interface, and the same atoms of each slab alone, for up to three pairs of endings. The values are those of the pair with the highest work of separation less the cost of its two cuts, which is the potential's less what the bare slabs gain in DFT. Band edges are those of the unstrained bulk crystals in HSE06, plus any spin–orbit shift, lined up by the atoms' potentials in each slab's middle, and followed to the interface along any field there. The spin–orbit shifts of BiInO₃ are HSE06's own, on that build. They're how far the whole zone's edges move, against the mean potential, when the coupling is turned on.", "check_against_measurements": {"summary": "The valence offsets were compared with published measurements on 103 pairs, whatever face was measured, and the conduction offsets on 40, many of them derived from measured gaps. They were 0.91 and 0.93 eV off (root mean square). Half of the valence offsets were within 0.38 eV, but 19 missed by over 1 eV, and the worst by 3.9 eV. Sorted afterwards, those with a face that is said to be made neutral by a partly filled plane, or with a warning of a field, did no better than predicting no change, and those with a gap of over 6 eV were about 1.2 eV off. The work and the dipole are unchecked. About a fifth of the library was added after this comparison: most of its magnets, ordered alloys and semimetals, every crystal of over 24 atoms, and those with Pr, Nd or a noble gas.", "properties": {"valence offset": {"bar": "missed, with a mean error in a change of 0.92 eV, against a bar of 0.35 and 1.76 for predicting no change", "least_change_taken_as_resolved": "0.95 eV"}, "conduction offset": {"bar": "missed, with a mean error in a change of 0.70 eV, against a bar of 0.35 and 1.42 for predicting no change", "least_change_taken_as_resolved": "0.95 eV"}}}, "known_limit": "Our DFT code often warns that a k-mesh, which is shifted off Γ, lacks the crystal's symmetry. For 107 bulk crystals with that warning, the HSE06 gaps were within 0.1 eV of VASP's. Its effect on the slabs is untested.", "warnings": ["Nothing tests how far the two crystals would react in time, or whether this interface could be grown. Other faces, endings or oxygen contents can give very different values."], "caution": "Some of these results are doubtful; see the notes after them.", "substrate": {"formula": "MgS", "space_group": "Fm-3m", "lattice_lengths_A": [5.18, 5.18, 5.18], "face": "(100)", "cells_in_the_ending": 1, "outer_planes_before_relaxing": "MgS, MgS at 2.6 Å", "on_the_relaxed_bare_face": "each element's outermost atom lies at a depth of 0.0 Å for S and 0.2 Å for Mg", "hse06_gap_eV": 3.83, "r2scan_rvv10_gap_without_spin_orbit_coupling_eV": 3.46, "spin_orbit_coupling_included": false, "bare_ionisation_energy_eV": 5.99, "bare_electron_affinity_eV": 2.16}, "film": {"formula": "BiInO3", "space_group": "Pna2_1", "lattice_lengths_A": [5.972, 5.618, 8.322], "face": "(110)", "cells_in_the_ending": 1, "outer_planes_before_relaxing": "Bi₂O₂, O₂ at 1.4 Å, O₂ at 1.7 Å, In₄O at 2.1 Å (the cut goes through a plane of Bi₄O₄, and leaves it partly filled, with Bi₂O₂)", "on_the_relaxed_bare_face": "each element's outermost atom lies at a depth of 0.0 Å for O, 0.3 Å for Bi and 2.0 Å for In", "note": "The lattice lengths are the unstrained crystal's, and the bare levels the strained film's.", "hse06_gap_eV": 3.68, "r2scan_rvv10_gap_without_spin_orbit_coupling_eV": 3.42, "spin_orbit_coupling_included": true, "bare_ionisation_energy_eV": 6.24, "bare_electron_affinity_eV": 2.56}, "fit": "1 cell of BiInO₃(110) on 5 of MgS(100), with [001] along [01-3], in 67.1 Å² and 170 atoms; the film is strained by −0.1% and −1.6% in the plane and +0.8% along its normal", "values": {"valence_offset_eV": -1.01, "conduction_offset_eV": -1.16, "work_of_separation_J_per_m2": 0.78, "shortest_distance_across_A": 1.98, "interface_dipole_eV": -0.76, "alignment": "staggered (type II), with the lower conduction edge in BiInO₃ and the higher valence edge in MgS"}, "standard_errors": {}, "definitions": {"valence_offset_eV": "The film's valence edge less the substrate's.", "conduction_offset_eV": "The film's conduction edge less the substrate's.", "work_of_separation_J_per_m2": "The energy to part the interface into two relaxed slabs, with the film still strained.", "shortest_distance_across_A": "The shortest distance between an atom of the substrate and one of the film.", "interface_dipole_eV": "How far joining raises the film's levels against the substrate's, from where a common vacuum level puts them."}, "search": ["the learned potential PET-MAD, with D3's dispersion, relaxed 48 placings of 3 pairs of endings, and has a work of separation of 0.80 J/m² for this one", "MgS ends, before relaxing and in one cell of its face, in MgS, MgS at 2.6 Å", "BiInO₃ ends, before relaxing and in one cell of its face, in Bi₂O₂, O₂ at 1.4 Å, O₂ at 1.7 Å, In₄O at 2.1 Å (the cut goes through a plane of Bi₄O₄, and leaves it partly filled, with Bi₂O₂)"], "other_endings": ["in the same DFT with BiInO₃ ending in another arrangement of the same planes, which ranks 0.07 J/m² behind: valence offset −0.64 eV, conduction offset −0.80 eV, dipole −0.71 eV and work of separation 0.58 J/m², with a bare ionisation energy of 5.93 eV for BiInO₃ and O–Mg nearest across (its joined cell's furthest atom, of O, moved 0.59 Å)", "in the same DFT with BiInO₃ ending in BiO₂, Bi at 0.5 Å, O₂ at 1.6 Å, O₂ at 1.9 Å (the cut goes through a plane of Bi₂O₄, and leaves it partly filled, with BiO₂), which ranks 0.12 J/m² behind: valence offset −1.12 eV, conduction offset −1.27 eV, dipole −1.02 eV and work of separation 0.53 J/m², with a bare ionisation energy of 6.09 eV for BiInO₃ and O–Mg nearest across (its joined cell's furthest atom, of O, moved 0.65 Å)"], "bonding": "shortest distance across 1.98 Å (O–Mg, the film's atom first); contacts within 1.17 times their covalent radii and 0.7 Å of both atoms' shortest: O–Mg 3.0 per nm² at 1.98–2.05 Å, Bi–S 1.5 per nm² at 2.72 Å, Bi–Mg 1.5 per nm² at 3.31 Å", "structure": {"cell_A": [[3.663, 7.326, 0.0], [-7.326, 3.663, 0.0], [0.0, 0.0, 51.84]], "symbols": "Mg S Mg S Mg S Mg S Mg S Mg S Mg S Mg S Mg S Mg S Mg S Mg S Mg S Mg S Mg S Mg S Mg S Mg S Mg S Mg S Mg S Mg S Mg S Mg S Mg S Mg S Mg S Mg S Mg S Mg S Mg S Mg S Mg S Mg S Mg S O O Bi Bi O O O O In In In In O O O O Bi Bi O O O O Bi Bi O O O O In In In In O O O O Bi Bi O O O O Bi Bi O O O O In In In In O O O O Bi Bi O O O O Bi Bi O O O O In In In In O O O O Bi Bi O O O O Bi Bi O O O O In In In In O O O O Bi Bi O O", "substrate_atoms": 70, "positions_from_the_learned_potential_A": [[-0.0, 7.32, 6.89], [-1.83, 5.49, 6.7], [-1.83, 5.49, 9.32], [-3.66, 7.32, 9.4], [-3.66, 3.66, 11.96], [-1.83, 5.49, 11.96], [-1.83, 5.49, 14.55], [-0.0, 3.66, 14.55], [-3.66, 3.66, 17.14], [-1.83, 5.49, 17.14], [-1.86, 5.45, 19.79], [-3.66, 3.66, 19.76], [-3.65, 3.71, 22.73], [-1.79, 5.54, 22.5], [-3.67, 3.66, 6.89], [-1.83, 9.15, 6.7], [-1.83, 9.16, 9.32], [-3.66, 10.99, 9.4], [-3.66, 7.33, 11.96], [-1.83, 9.16, 11.96], [-1.83, 9.16, 14.55], [-0.0, 7.33, 14.55], [-3.66, 7.33, 17.14], [-1.83, 9.16, 17.14], [-1.83, 9.22, 19.68], [-3.64, 7.33, 19.67], [-3.69, 7.26, 22.13], [-1.86, 9.07, 22.25], [-3.67, 7.32, 6.89], [-5.5, 5.49, 6.7], [-5.49, 5.49, 9.32], [-0.0, 3.66, 9.4], [0.0, 0.0, 11.96], [-5.49, 5.49, 11.96], [-5.49, 5.49, 14.55], [-3.66, 3.66, 14.55], [0.0, 0.0, 17.14], [-5.49, 5.49, 17.14], [-5.49, 5.47, 19.79], [-0.01, 0.01, 19.76], [0.05, 0.17, 22.46], [-5.47, 5.57, 22.34], [3.66, 7.32, 6.89], [1.83, 5.49, 6.7], [1.83, 5.49, 9.32], [-0.0, 7.32, 9.4], [-0.0, 3.66, 11.96], [1.83, 5.49, 11.96], [1.83, 5.49, 14.55], [-3.66, 7.33, 14.55], [-0.0, 3.66, 17.14], [1.83, 5.49, 17.14], [1.86, 5.5, 19.76], [0.0, 3.68, 19.73], [0.01, 3.68, 22.27], [1.86, 5.49, 22.4], [-0.0, 3.66, 6.89], [-1.83, 1.83, 6.7], [-1.83, 1.83, 9.32], [-3.66, 3.66, 9.4], [-0.0, 7.33, 11.96], [-1.83, 1.83, 11.96], [-1.83, 1.83, 14.55], [-0.0, 0.0, 14.55], [-0.0, 7.33, 17.14], [-1.83, 1.83, 17.14], [-1.84, 1.86, 19.77], [-0.01, 7.31, 19.66], [0.01, 7.27, 22.06], [-1.88, 1.83, 22.36], [-4.75, 7.29, 45.06], [0.11, 5.63, 45.14], [0.43, 3.67, 44.84], [-3.34, 5.51, 44.83], [-2.34, 6.99, 43.77], [-1.78, 4.2, 43.74], [-4.53, 2.63, 43.35], [-3.92, 10.07, 43.28], [-4.14, 8.05, 43.18], [-2.46, 2.42, 42.98], [-0.51, 6.1, 43.18], [-6.03, 4.07, 43.0], [-4.52, 5.53, 43.0], [0.99, 4.4, 42.8], [0.58, 7.74, 42.42], [-0.51, 1.62, 42.41], [2.41, 7.08, 41.31], [-1.27, 8.9, 41.29], [-1.27, 5.74, 41.11], [-3.08, 2.88, 40.97], [-3.71, 7.7, 41.09], [-6.07, 3.51, 40.93], [-3.5, 5.5, 40.86], [0.12, 3.61, 40.77], [1.15, 5.29, 39.72], [-5.57, 6.2, 39.65], [-1.05, 1.0, 39.39], [-0.45, 8.22, 39.26], [-0.74, 6.14, 38.96], [-6.24, 4.31, 38.96], [-4.41, 7.97, 38.97], [-2.58, 2.48, 38.97], [-1.1, 3.97, 38.67], [-2.84, 6.48, 38.54], [-3.29, 9.64, 38.29], [-4.37, 3.51, 38.23], [-1.46, 9.0, 37.13], [2.2, 7.17, 37.13], [-5.17, 7.65, 36.95], [0.39, 1.13, 36.92], [-0.17, 5.98, 36.88], [-2.6, 1.78, 36.85], [-0.08, 3.73, 36.67], [-3.74, 5.57, 36.67], [-2.73, 7.27, 35.57], [-2.14, 4.48, 35.52], [-4.94, 2.94, 35.26], [2.99, 6.5, 35.13], [-4.63, 8.08, 34.84], [-2.8, 2.59, 34.83], [-0.97, 6.25, 34.84], [-6.47, 4.42, 34.84], [-4.98, 5.91, 34.54], [0.6, 4.76, 34.41], [0.15, 7.92, 34.16], [-0.93, 1.79, 34.11], [1.98, 7.28, 33.01], [-1.68, 9.11, 33.01], [-1.73, 5.93, 32.82], [-3.5, 3.07, 32.8], [-4.05, 7.93, 32.75], [-6.49, 3.72, 32.73], [-3.97, 5.68, 32.54], [-0.3, 3.85, 32.54], [0.71, 5.55, 31.44], [1.3, 2.76, 31.39], [-1.5, 1.22, 31.14], [-0.89, 8.44, 31.01], [-1.19, 6.36, 30.71], [-6.69, 4.53, 30.71], [-4.86, 8.19, 30.72], [-3.03, 2.7, 30.72], [-1.54, 4.19, 30.42], [-3.29, 6.7, 30.29], [-3.76, 9.88, 29.97], [-4.85, 3.72, 29.99], [-1.89, 9.26, 28.88], [1.8, 7.48, 28.85], [1.66, 4.16, 28.77], [-0.04, 1.39, 28.66], [-0.55, 6.17, 28.69], [-3.0, 2.12, 28.6], [-0.57, 3.86, 28.49], [-4.21, 5.79, 28.33], [-3.18, 7.49, 27.25], [-2.52, 4.74, 27.21], [-5.41, 3.23, 27.0], [2.61, 6.66, 26.82], [2.12, 4.59, 26.7], [-3.22, 2.9, 26.5], [-1.33, 6.42, 26.72], [0.44, 1.11, 26.44], [-5.46, 6.22, 26.43], [0.35, 5.4, 25.9], [-0.41, 8.16, 26.07], [-1.47, 1.88, 25.99], [1.46, 7.38, 25.02], [-2.15, 9.4, 24.93], [-4.08, 3.21, 24.59], [-7.14, 3.77, 24.5]], "relaxed_positions_A": [[-0.0, 7.32, 6.89], [-1.83, 5.49, 6.7], [-1.83, 5.49, 9.32], [-3.66, 7.32, 9.4], [-3.66, 3.66, 11.96], [-1.83, 5.49, 11.96], [-1.83, 5.49, 14.55], [0.0, 3.66, 14.55], [-3.66, 3.66, 17.14], [-1.83, 5.49, 17.14], [-1.85, 5.45, 19.78], [-3.66, 3.66, 19.77], [-3.64, 3.71, 22.76], [-1.79, 5.54, 22.53], [-3.67, 3.66, 6.89], [-1.83, 9.15, 6.7], [-1.83, 9.16, 9.32], [-3.66, 10.99, 9.4], [-3.66, 7.33, 11.96], [-1.83, 9.16, 11.96], [-1.83, 9.16, 14.55], [0.0, 7.33, 14.55], [-3.66, 7.33, 17.14], [-1.83, 9.16, 17.14], [-1.83, 9.22, 19.68], [-3.64, 7.33, 19.67], [-3.69, 7.27, 22.12], [-1.86, 9.07, 22.26], [-3.67, 7.32, 6.89], [-5.5, 5.49, 6.7], [-5.49, 5.49, 9.32], [-0.0, 3.66, 9.4], [0.0, 0.0, 11.96], [-5.49, 5.49, 11.96], [-5.49, 5.49, 14.55], [-3.66, 3.66, 14.55], [0.0, 0.0, 17.14], [-5.49, 5.49, 17.14], [-5.48, 5.47, 19.79], [-0.01, 0.01, 19.77], [0.05, 0.17, 22.47], [-5.46, 5.57, 22.36], [3.66, 7.32, 6.89], [1.83, 5.49, 6.7], [1.83, 5.49, 9.32], [-0.0, 7.32, 9.4], [0.0, 3.66, 11.96], [1.83, 5.49, 11.96], [1.83, 5.49, 14.55], [-3.66, 7.33, 14.55], [0.0, 3.66, 17.14], [1.83, 5.49, 17.14], [1.86, 5.5, 19.77], [0.01, 3.68, 19.75], [0.01, 3.68, 22.28], [1.86, 5.48, 22.41], [-0.0, 3.66, 6.89], [-1.83, 1.83, 6.7], [-1.83, 1.83, 9.32], [-3.66, 3.66, 9.4], [0.0, 7.33, 11.96], [-1.83, 1.83, 11.96], [-1.83, 1.83, 14.55], [0.0, 0.0, 14.55], [0.0, 7.33, 17.14], [-1.83, 1.83, 17.14], [-1.84, 1.86, 19.78], [-0.01, 7.31, 19.67], [0.01, 7.28, 22.07], [-1.87, 1.84, 22.37], [-4.75, 7.28, 45.09], [0.11, 5.62, 45.16], [0.43, 3.66, 44.87], [-3.34, 5.5, 44.85], [-2.34, 6.98, 43.8], [-1.78, 4.19, 43.77], [-4.53, 2.63, 43.38], [-3.93, 10.06, 43.3], [-4.14, 8.04, 43.21], [-2.46, 2.41, 43.0], [-0.51, 6.09, 43.2], [-6.03, 4.06, 43.03], [-4.52, 5.52, 43.03], [0.99, 4.39, 42.83], [0.58, 7.73, 42.45], [-0.51, 1.61, 42.44], [2.41, 7.08, 41.34], [-1.27, 8.89, 41.31], [-1.27, 5.73, 41.13], [-3.09, 2.87, 41.0], [-3.71, 7.69, 41.11], [-6.07, 3.5, 40.95], [-3.5, 5.5, 40.88], [0.12, 3.61, 40.8], [1.15, 5.29, 39.74], [-5.57, 6.19, 39.68], [-1.05, 0.99, 39.41], [-0.45, 8.21, 39.28], [-0.74, 6.13, 38.99], [-6.24, 4.3, 38.98], [-4.41, 7.96, 38.99], [-2.58, 2.47, 38.99], [-1.1, 3.96, 38.69], [-2.84, 6.47, 38.56], [-3.29, 9.63, 38.31], [-4.37, 3.5, 38.26], [-1.46, 9.0, 37.16], [2.2, 7.16, 37.16], [-5.17, 7.64, 36.97], [0.38, 1.12, 36.95], [-0.17, 5.98, 36.9], [-2.6, 1.77, 36.88], [-0.08, 3.72, 36.69], [-3.74, 5.56, 36.69], [-2.73, 7.26, 35.59], [-2.14, 4.48, 35.54], [-4.94, 2.93, 35.29], [2.99, 6.49, 35.16], [-4.63, 8.07, 34.86], [-2.8, 2.58, 34.86], [-0.97, 6.24, 34.87], [-6.47, 4.41, 34.87], [-4.99, 5.9, 34.57], [0.6, 4.75, 34.44], [0.15, 7.91, 34.19], [-0.93, 1.78, 34.13], [1.98, 7.28, 33.03], [-1.69, 9.1, 33.03], [-1.73, 5.92, 32.85], [-3.5, 3.07, 32.82], [-4.05, 7.92, 32.78], [-6.49, 3.71, 32.75], [-3.97, 5.67, 32.57], [-0.3, 3.84, 32.57], [0.71, 5.54, 31.47], [1.3, 2.76, 31.41], [-1.5, 1.21, 31.16], [-0.89, 8.43, 31.03], [-1.19, 6.35, 30.73], [-6.69, 4.52, 30.73], [-4.86, 8.18, 30.74], [-3.03, 2.69, 30.74], [-1.55, 4.18, 30.44], [-3.29, 6.69, 30.31], [-3.76, 9.87, 30.01], [-4.85, 3.7, 30.02], [-1.9, 9.26, 28.9], [1.79, 7.48, 28.87], [1.65, 4.17, 28.8], [-0.04, 1.38, 28.69], [-0.57, 6.15, 28.71], [-3.0, 2.11, 28.63], [-0.57, 3.86, 28.52], [-4.21, 5.78, 28.35], [-3.2, 7.47, 27.27], [-2.54, 4.74, 27.22], [-5.42, 3.21, 27.02], [2.61, 6.66, 26.86], [2.12, 4.58, 26.73], [-3.23, 2.89, 26.53], [-1.34, 6.42, 26.75], [0.43, 1.09, 26.47], [-5.47, 6.22, 26.46], [0.35, 5.41, 25.95], [-0.41, 8.15, 26.1], [-1.47, 1.88, 26.01], [1.44, 7.37, 25.06], [-2.16, 9.39, 24.95], [-4.09, 3.19, 24.62], [-7.13, 3.76, 24.51]], "largest_force_eV_per_A": 0.054}, "notes_on_the_results": {"warnings": ["BiInO₃'s bare levels, and so the dipole, are those of its partly filled plane, and may be far from a real surface's. So may the line-up, where the crystals hardly bond.", "The comparison with measurements had no search of the whole zone, and took every spin–orbit shift from r²SCAN, so it doesn't test how the edges of BiInO₃ are found here."]}, "run_times": ["structure search with the learned potential PET-MAD and D3 (170 atoms): 567 s on 16 vCPUs (AMD EPYC).", "r²SCAN+rVV10 potentials and edges of a bulk crystal in our DFT code, 2 runs (2 to 20 atoms): 3 to 10 s each on 16 vCPUs (AMD EPYC).", "HSE06 band edges of a bulk crystal in our DFT code (2 atoms): 4 s on 16 vCPUs (AMD EPYC).", "HSE06 band edges of a bulk crystal in our DFT code (20 atoms): 13 s on 60 vCPUs (AMD EPYC).", "r²SCAN+rVV10 relaxation of a slab in our DFT code, 7 runs (70 to 170 atoms): 21 to 287 s each on 16 vCPUs (AMD EPYC, Intel Xeon).", "r²SCAN+rVV10 single point of a slab in our DFT code, 7 runs (70 to 170 atoms): 38 to 630 s each on 16 vCPUs (AMD EPYC, Intel Xeon).", "HSE06 band edges of MgS, at listed points and over the zone, in our DFT code (2 atoms): 9 s on 16 vCPUs (AMD EPYC).", "HSE06 band edges of BiInO₃, at listed points and over the zone, in our DFT code (20 atoms): 39 s on 16 vCPUs (Intel Xeon).", "HSE06 band edges of BiInO₃ over the zone, without and with spin–orbit coupling, each started from r²SCAN, in our DFT code (20 atoms): 426 s on 16 vCPUs (Intel Xeon)."]}